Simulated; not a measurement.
{"property": "structure and energy of a dislocation's core", "host": "AlAs", "host_structure": "zinc-blende", "dislocation": "90° Shockley partial", "burgers_vector": "1/6⟨112⟩, 2.32 Å long", "line": "⟨110⟩", "glide_plane": "{111}", "form": "As core: glide set, unreconstructed; Al core: another bonding, which relaxed from the start 'glide set, unreconstructed'", "series": "The 90° Shockley partial by host and by form, and the dislocations of AlAs.", "cell": "A periodic cell of 288 atoms, 8.0 Å long along the line, has two straight dislocations of opposite sign, joined by a ribbon of intrinsic stacking fault. Each lies 19 Å from the nearest other, and the cell was strained to cancel its mean stress, except along the line. The two cores are chemically unlike, and can carry opposite charges, which shifts each one's electrostatic potential.", "method": "Plane-wave PAW DFT, at 0 K, with no vibrations or spin–orbit coupling. Every run has a cutoff of 330 eV (the middle of its fade, and below the program's default for many elements), with the DFT code's larger frozen core for As, and Gaussian smearing of 0.01 eV. r²SCAN relaxed the structures, at its own lattice. The values in HSE06 and a dielectric-dependent r²SCAN hybrid (12.1% exact exchange, which is 1/ε∞ in r²SCAN) are single points on those. Each supercell's energy follows the DFT code's search for lower electronic states, magnetic ones included. Forces are under 0.005 eV/Å on a 1×1×2 k-mesh that is shifted by a quarter step. The final energies and bands are on Γ-centred meshes, of 1×1×6 in r²SCAN, and 1×1×4 in HSE06 and the dielectric-dependent r²SCAN hybrid.", "search": "Classical potentials, fitted to other crystals of this sort or to this one, relaxed 708 starts from elasticity, some after heating. DFT relaxed 3 of their low or well-known forms. The learned potential PET-MAD then relaxed 320 random leaps from the lowest, and DFT relaxed 2 of its other forms. Only neutral, stoichiometric cells of this period were tried.", "definition": "Energies are for each Å of one dislocation, as the mean of the two. The excess is over the same atoms in the perfect crystal, and depends on this cell. The core's energy is that less the array's anisotropic elastic energy and the fault's, such that a lone dipole of width d along x has 2 E_core + 2 K ln(d/b) + γd. So it depends on the choice of b as the core's radius. The excess volume is the cell's over the crystal's for the same atoms, at the crystal's length along the line. Forms are compared by the core's energy, with r²SCAN's elastic and fault energies in every method.", "known_errors": "This kind of calculation missed its check against measurements. Only 4 of 11 HSE06 level depths were within a factor of 1.5 (median error 61%), and those of partials in CdTe, ZnSe and GaN, which charge each other in these cells, were 680–850% too deep. r²SCAN matched 9 of 11 imaged forms, no better than guessing, missing AlN's edge and GaN's mixed core. Two spacings in CdTe were 1% and 11% too wide. Energies and bond lengths are unchecked. For the lowest forms of 12 partials and Lomer dislocations, a cell with 1.8 times the atoms changed the core's energy by 0.005 eV/Å (2%) on average, and the array's HSE06 gap by 0.05 eV (5%). Split and metallic cores can change several times as much. In 19 random cases, twice as many leaps from another seed found a lower form twice, by up to 0.015 eV/Å (4%), and once missed the first search's, by 0.07 eV/Å (12%). In 58 tests of r²SCAN, PBEsol and RPBE on small cells, these settings gave forces within 0.5% of those at 600 eV with the default cores.", "excess_energy_eV_per_ang": {"r²SCAN": 0.667, "HSE06": 0.67, "dielectric-dependent r²SCAN hybrid": 0.693}, "in_r²SCAN": {"core_energy_eV_per_ang": 0.321, "elastic_energy_eV_per_ang": 0.328, "prefactor_K_eV_per_ang": 0.161, "fault_energy_mJ_per_m2": 27, "excess_volume_ang3_per_ang": 0.3, "crystal": {"lattice_ang": {"a": 5.68}, "stiffness_GPa": {"C11": 116, "C12": 55, "C44": 58}}}, "forms": {"energy_over_r²SCAN's_lowest_form_eV_per_ang": {"glide set, with the double-period reconstruction": {"r²SCAN": 0.0, "HSE06": 0.0, "dielectric-dependent r²SCAN hybrid": 0.0}, "glide set, with the single-period reconstruction": {"r²SCAN": 0.035, "HSE06": 0.055, "dielectric-dependent r²SCAN hybrid": 0.048}, "As core: glide set, unreconstructed; Al core: another bonding, which relaxed from the start 'glide set, unreconstructed'": {"r²SCAN": 0.042, "HSE06": 0.062, "dielectric-dependent r²SCAN hybrid": 0.051}}, "agreement": "No method puts another form more than 0.005 eV/Å below r²SCAN's lowest."}, "Kohn_Sham_levels": {"about": "In eV above the perfect crystal's valence edge, as the potential at the atoms farthest from the cores places it, and at the mesh's k-points. Each lowest_empty_level includes any fall that r²SCAN finds on a mesh with 3×3 points across the line, which catches valleys away from Γ. They include the shifts from the array's strain and its fault. Where has_gap is false, bands overlap or are partly filled. bands has up to four filled and four empty ones that reach into the gap (in a magnetic cell each is one spin's), each as its lowest and highest level, its filling, and at its end nearest mid-gap its shares within 2.3 bonds of the As core and the Al core (where an even spread gives 0.11).", "r²SCAN": {"crystal's_gap": 1.81, "highest_filled_level": 1.15, "lowest_empty_level": 1.28, "has_gap": true, "sum_of_the_moments'_sizes_muB": 0.4}, "HSE06": {"crystal's_gap": 2.09, "highest_filled_level": 1.23, "lowest_empty_level": 1.58, "has_gap": true, "sum_of_the_moments'_sizes_muB": 0.64, "bands": [[0.19, 0.33, 1.0, 0.83, 0.0], [0.2, 0.33, 1.0, 0.84, 0.0], [0.38, 1.23, 1.0, 0.94, 0.0], [0.39, 1.23, 1.0, 0.94, 0.0], [1.58, 1.69, 0.0, 0.0, 0.79], [1.58, 1.69, 0.0, 0.0, 0.79], [1.73, 1.88, 0.0, 0.1, 0.7], [1.73, 1.88, 0.0, 0.11, 0.7]]}, "dielectric-dependent r²SCAN hybrid": {"crystal's_gap": 2.35, "highest_filled_level": 1.2, "lowest_empty_level": 1.81, "has_gap": true, "sum_of_the_moments'_sizes_muB": 0.72}}, "structure_in_r²SCAN": {"about": "z is along the line, and y normal to {111}. The atoms nearest to a core are given as element, x, y and z in Å from its middle, and Löwdin charge in e (less the cell's mean). Atoms count as bonded within 1.2 times the crystal's bond, and like ones that share no unlike neighbour within 1.22 times their covalent radii's sum and 1.4 bonds (1.5 if both lack a neighbour). A core is named after the element of most of its oddly bonded atoms.", "cell_ang": [[19.64, -19.74, 0.05], [21.99, 19.74, 0.08], [0.0, 0.0, 8.03]], "As core": {"period_ang": 4.02, "in_8.03_ang_of_line": {"rings_of_3_4_5_or_7_atoms": {}, "atoms_without_their_four_usual_neighbours": {"As bonded to 3 Al": 4}}, "shortest_and_longest_bonds_ang": {"Al–As": [2.4, 2.54]}, "least_and_greatest_bond_angle_deg": [101, 118], "least_and_greatest_Voronoi_volume_percent_over_the_crystal's": [-5.1, 5.5], "atoms": ["As -1.09 -0.12 1.97 -0.31", "As -1.09 -0.12 5.99 -0.32", "As 1.50 -0.13 3.99 -0.31", "As 1.51 -0.13 8.01 -0.31", "Al -2.09 0.76 8.00 0.34", "Al -2.10 0.76 3.98 0.34", "Al 2.48 0.76 6.00 0.35", "Al 2.49 0.76 1.99 0.35", "Al -1.47 -2.51 5.99 0.35", "Al -1.47 -2.51 1.98 0.35", "Al 1.81 -2.53 4.00 0.35", "Al 1.81 -2.53 8.01 0.35", "As -0.43 -3.43 3.99 -0.36", "As -0.43 -3.43 8.00 -0.36", "As -1.66 3.23 8.00 -0.35", "As -1.66 3.23 3.98 -0.35", "As 2.04 3.22 6.00 -0.35", "As 2.04 3.22 1.98 -0.35", "Al 0.78 3.96 3.99 0.37", "Al 0.78 3.96 8.00 0.37", "As 2.93 -3.36 1.99 -0.36", "As 2.93 -3.37 6.00 -0.36", "As -4.49 0.02 8.00 -0.34", "As -4.50 0.02 3.98 -0.34"]}, "Al core": {"period_ang": 8.03, "in_8.03_ang_of_line": {"rings_of_3_4_5_or_7_atoms": {"5": 1, "7": 5}, "atoms_without_their_four_usual_neighbours": {"Al bonded to 1 Al and 3 As": 2, "Al bonded to 3 As": 2}}, "shortest_and_longest_bonds_ang": {"Al–As": [2.39, 2.65], "Al–Al": [2.58, 2.58]}, "least_and_greatest_bond_angle_deg": [88, 133], "least_and_greatest_Voronoi_volume_percent_over_the_crystal's": [-5.8, 11.8], "atoms": ["Al 1.00 0.30 6.50 0.15", "Al -1.33 0.31 7.61 0.16", "Al 1.51 0.26 2.17 0.43", "Al -1.87 0.28 3.89 0.43", "As 1.91 -0.73 4.32 -0.33", "As -2.23 -0.71 1.74 -0.33", "As 2.31 -0.83 0.19 -0.34", "As -2.62 -0.82 5.87 -0.35", "As 1.44 2.65 2.04 -0.36", "As 1.52 2.65 6.10 -0.36", "As -1.86 2.67 4.01 -0.36", "As -1.89 2.66 8.00 -0.36", "Al 0.43 3.47 4.10 0.36", "Al 0.36 3.53 0.00 0.36", "Al 1.68 -3.22 4.10 0.35", "Al 1.74 -3.26 0.09 0.36", "Al -2.00 -3.20 1.98 0.35", "Al -2.05 -3.25 5.99 0.36", "As -0.71 -3.92 8.01 -0.36", "As -0.74 -3.95 4.01 -0.36", "Al 4.43 0.07 4.18 0.35", "Al -2.99 3.46 1.98 0.36", "Al -3.02 3.47 6.03 0.36", "Al 4.63 0.04 0.14 0.35"]}}, "run_times": ["r²SCAN relaxations of a clean dipole's atoms and cell, in the DFT code, 3 runs (288 atoms): 560 to 586 s each on 16 vCPUs (AMD EPYC).", "r²SCAN band edges of a clean dipole, in the DFT code, 2 runs (288 atoms): 45 to 87 s each on 16 vCPUs (AMD EPYC).", "r²SCAN band edges of a clean dipole, in the DFT code (288 atoms): 26 s on one H200.", "r²SCAN single point of a clean dipole, with a search for lower electronic states, in the DFT code (288 atoms): 988 s on 16 vCPUs (AMD EPYC).", "HSE06 single point of a clean dipole, with a search for lower electronic states, in the DFT code (288 atoms): 112 s on one H100.", "dielectric-dependent r²SCAN hybrid single point of a clean dipole, with a search for lower electronic states, in the DFT code (288 atoms): 124 s on one H200.", "r²SCAN relaxations of the stacking fault alone, in the DFT code (12 atoms): 42 s on 8 vCPUs (AMD EPYC).", "a search for other forms of the cores, with the learned potential PET-MAD, 2 runs (288 atoms): 333 to 395 s each on 16 vCPUs (AMD EPYC, Intel Xeon).", "r²SCAN single point of the perfect supercell, with a search for lower electronic states, in the DFT code (288 atoms): 151 s on 16 vCPUs (AMD EPYC).", "HSE06 single point of the perfect supercell, with a search for lower electronic states, in the DFT code (288 atoms): 22 s on one H200.", "dielectric-dependent r²SCAN hybrid single point of the perfect supercell, with a search for lower electronic states, in the DFT code (288 atoms): 31 s on one H200."]}